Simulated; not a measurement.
{"formula": "Fr2Hg2F7", "space_group": "C2/m", "property": "magnetic ground state among collinear orders", "method": {"name": "r²SCAN", "program": "dft", "known_error": "On oxides and halides that come out as metals without a U in our tests, it told rightly whether a magnet has a net moment or is an antiferromagnet in 25 of 44, and gave moments to 32 of 38 that have no magnetic order."}, "notes": ["The values leave out spin–orbit coupling.", "Nearly all the compounds of Fr from which the hull is built are copies of like elements' compounds, so a missing competing phase is likelier than usual."], "caution": "Some of these results are doubtful; see the notes after them.", "values": {"magnetic_order": "none", "kind_of_order_is_decided_in_this_method": true, "net_moment_μB_per_formula_unit": 0.0}, "structure": {"cell": {"a": 15.189, "b": 4.521, "c": 7.297, "beta": 114.71}, "sites": [["Fr", "4i", 0.4105, 0, 0.6414], ["Hg", "4i", 0.1526, 0, 0.9765], ["F", "2a", 0, 0, 0], ["F", "4i", 0.089, 0, 0.6711], ["F", "4i", 0.2156, 0, 0.2834], ["F", "4i", 0.3392, 0, 0.0225]], "relaxed_in": "r²SCAN", "starting_structure": "a guess, made by putting other elements into another crystal's structure, with its cell estimated from like compounds, by learned potentials and a fit to DFT's volumes"}, "ground_state": {"method": "r²SCAN", "program": "dft", "energy_above_hull_meV_per_atom": 19}, "notes_on_the_results": {"notes": ["The crystal's relaxation began in space group P-1 with 11 atoms in the primitive cell, and ended within 0.03 Å of the higher symmetry of space group C2/m.", "Weak moments appear on a coarse mesh of k-points, but the finest leaves only a net 0.14 μB in its cell of 11 atoms, which counts as a trace.", "By the formula's charges, there are holes on its Hg or its anions, which r²SCAN may spread too far. So the real crystal may have moments or a gap, as most other salts with such holes do in our calculations."]}}